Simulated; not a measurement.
{"material": "One layer of H-MoTe₂ on one polar layer of α-In₂Se₃-type Ga₂S₃, in both of its polarities", "series": ["One layer of a semiconductor on one of α-In₂Se₃-type Ga₂S₃: the semiconductor, and with it the polar layer's strain changes", "One layer of H-MoTe₂ on one polar layer: the polar layer, and with it that layer's strain changes"], "method": "Plane-wave PAW DFT in VASP, with static nuclei and a dipole correction, for a free-standing stack. It's relaxed in r²SCAN+rVV10 at 480 eV and 12×12 k-points, and again in each of rev-vdW-DF2 and optB86b-vdW, on that method's own lattice. The cell has 1×1 of the semiconductor, on its own lattice, over 1×1 of the polar layer, which is strained to fit it. Their lattices are 0° apart. HSE06-D3(BJ) gives single points on the r²SCAN+rVV10 structures, at 350 eV and 9×9 k-points. Levels are generalised Kohn–Sham ones, on the mesh and the lines of symmetry, or for HSE06 on its mesh and at the main method's edges and valleys. Spin–orbit coupling is left out unless it's named, and starts with spin were tried in r²SCAN+rVV10. Each layer's type of structure is assumed, and it may never have been made in that form. In each polarity, every registry in which the layers share a threefold axis was roughly relaxed in rev-vdW-DF2, with the semiconductor as it is and turned by 60°, and all methods take the lowest. No lower symmetry was tried. Where the gap is small in rev-vdW-DF2 with spin–orbit coupling, the levels, the step and any moved electrons are from a single point with a smearing of 0.01 eV, in place of 0.05. The FFT grids are set by hand, so that compared runs share them, and VASP warns wherever one is under its accurate size.", "definitions": "The binding energy is against the layers alone on the same lattice, per area of one interface, and a spacing is between the facing planes of atoms. The potential's step is the electrostatic potential in the vacuum above less that below, and so is positive where the dipole points up. An electron's vacuum level is that much higher below than above. The polarisation is the dipole per area, which is ε₀ times the step. The moved electrons are those that cross the middle of a gap as the layers are put together. A layer's edge is its highest filled or lowest empty state that lies mostly on its atoms, and is null if under 70% of that state does, if it may be a nearly free state, if the filled and empty bands cross, or if none was among the calculated bands.", "known_errors": ["These junctions weren't checked against measurements. The polar layer's strain moves its band edges, and a real junction would have a moiré in its place.", "These methods' gaps, HSE06's included, are usually under a free layer's quasiparticle gap, so they can close the gap, and move charge across it, where a real junction wouldn't."], "layers_from_the_bottom": [{"layer": "α-In₂Se₃-type Ga₂S₃", "structure": "of α-In₂Se₃'s type", "r²SCAN+rVV10": {"own_lattice_constant_A": 3.593, "strain_percent": -1.57, "size_of_its_own_step_V": 1.641}}, {"layer": "H-MoTe₂", "structure": "trigonal prismatic (H)", "r²SCAN+rVV10": {"own_lattice_constant_A": 3.536, "strain_percent": 0.0, "size_of_its_own_step_V": 0.0}}], "polarities": {"its dipole towards the semiconductor, which lies on its fourfold side": {"binding_energy_meV_per_A2": {"r²SCAN+rVV10": 18.64}, "spacing_A": {"r²SCAN+rVV10": 3.39, "rev-vdW-DF2": 3.29, "optB86b-vdW": 3.3}, "potential's_step_V": {"r²SCAN+rVV10": 1.601, "rev-vdW-DF2": 1.457, "optB86b-vdW": 1.47, "HSE06-D3(BJ)": 1.67}, "electrons_moved_up_to_the_semiconductor_1e12_per_cm2": {"r²SCAN+rVV10": [0.23]}, "gap_eV": {"r²SCAN+rVV10": 1.195, "rev-vdW-DF2": 1.157, "rev-vdW-DF2 with spin–orbit coupling": 1.023, "optB86b-vdW": 1.166, "HSE06": 1.528}, "valence_and_conduction_edges_against_the_vacuum_above_eV": {"r²SCAN+rVV10": [-5.082, -3.888], "rev-vdW-DF2": [-5.099, -3.942], "rev-vdW-DF2 with spin–orbit coupling": [-4.968, -3.945], "optB86b-vdW": [-5.049, -3.882], "HSE06": [-5.214, -3.686]}, "their_places": {"r²SCAN+rVV10": ["K, with 0% and 100% on the layers from the bottom", "K, with 0% and 100% on the layers from the bottom"], "rev-vdW-DF2 with spin–orbit coupling": ["K, with 0% and 100% on the layers from the bottom", "K, with 0% and 100% on the layers from the bottom"], "HSE06": ["K, with 0% and 100% on the layers from the bottom", "K, with 0% and 100% on the layers from the bottom"]}, "alignment": {"r²SCAN+rVV10": "straddling, with the valence edge on the semiconductor and the conduction edge on the semiconductor", "rev-vdW-DF2": "straddling, with the valence edge on the semiconductor and the conduction edge on the semiconductor", "rev-vdW-DF2 with spin–orbit coupling": "straddling, with the valence edge on the semiconductor and the conduction edge on the semiconductor", "optB86b-vdW": "straddling, with the valence edge on the semiconductor and the conduction edge on the semiconductor", "HSE06": "straddling, with the valence edge on the semiconductor and the conduction edge on the semiconductor"}, "semiconductor's_valence_and_conduction_edges_over_the_polar_layer's_eV": {"r²SCAN+rVV10": [0.364, null], "rev-vdW-DF2": [0.217, -0.233], "rev-vdW-DF2 with spin–orbit coupling": [0.34, -0.242], "optB86b-vdW": [0.221, -0.241], "HSE06": [0.51, null]}, "semiconductor's_edges_against_the_vacuum_below_the_polar_layer_eV": {"r²SCAN+rVV10": [-6.683, -5.488], "rev-vdW-DF2": [-6.557, -5.4], "rev-vdW-DF2 with spin–orbit coupling": [-6.432, -5.409], "optB86b-vdW": [-6.519, -5.353], "HSE06": [-6.884, -5.357]}}, "its dipole away from the semiconductor, which lies on its sixfold side": {"binding_energy_meV_per_A2": {"r²SCAN+rVV10": 19.95}, "spacing_A": {"r²SCAN+rVV10": 3.31, "rev-vdW-DF2": 3.2, "optB86b-vdW": 3.21}, "potential's_step_V": {"r²SCAN+rVV10": -1.494, "rev-vdW-DF2": -1.216, "optB86b-vdW": -1.235, "HSE06-D3(BJ)": -1.635}, "electrons_moved_up_to_the_semiconductor_1e12_per_cm2": {"r²SCAN+rVV10": [-5.09]}, "gap_eV": {"r²SCAN+rVV10": 0.32, "HSE06": 0.604}, "valence_and_conduction_edges_against_the_vacuum_above_eV": {"r²SCAN+rVV10": [-5.088, -4.768], "HSE06": [-5.218, -4.614]}, "their_places": {"r²SCAN+rVV10": ["K, with 1% and 99% on the layers from the bottom", "M, with 95% and 5% on the layers from the bottom"], "rev-vdW-DF2 with spin–orbit coupling": ["K, with 2% and 98% on the layers from the bottom", "M, with 92% and 8% on the layers from the bottom"], "HSE06": ["K, with 0% and 100% on the layers from the bottom", "M, with 96% and 4% on the layers from the bottom"]}, "alignment": {"r²SCAN+rVV10": "staggered, with the valence edge on the semiconductor and the conduction edge on the polar layer", "rev-vdW-DF2": "staggered, with the valence edge on the semiconductor and the conduction edge on the polar layer", "rev-vdW-DF2 with spin–orbit coupling": "staggered, with the valence edge on the semiconductor and the conduction edge on the polar layer", "optB86b-vdW": "staggered, with the valence edge on the semiconductor and the conduction edge on the polar layer", "HSE06": "staggered, with the valence edge on the semiconductor and the conduction edge on the polar layer"}, "semiconductor's_valence_and_conduction_edges_over_the_polar_layer's_eV": {"r²SCAN+rVV10": [1.841, 0.881], "rev-vdW-DF2": [null, 0.896], "rev-vdW-DF2 with spin–orbit coupling": [1.558, 0.868], "optB86b-vdW": [1.477, 0.909], "HSE06": [2.122, 0.928]}, "semiconductor's_edges_against_the_vacuum_below_the_polar_layer_eV": {"r²SCAN+rVV10": [-3.593, -2.393], "rev-vdW-DF2": [-3.892, -2.726], "rev-vdW-DF2 with spin–orbit coupling": [-3.789, -2.753], "optB86b-vdW": [-3.823, -2.647], "HSE06": [-3.583, -2.051]}}}, "changes_as_the_dipole_turns_towards_the_semiconductor": {"energy_meV_per_A2": {"r²SCAN+rVV10": 1.31, "rev-vdW-DF2": 1.93, "optB86b-vdW": 1.76, "HSE06-D3(BJ)": 1.95}, "methods_agree_on_the_lower_polarity": "yes", "potential's_step_V": {"r²SCAN+rVV10": 3.095, "rev-vdW-DF2": 2.673, "optB86b-vdW": 2.705, "HSE06-D3(BJ)": 3.305}, "mean_electrostatic_potential_at_the_semiconductor's_atoms_over_the_polar_layer's_V": {"r²SCAN+rVV10": 1.462, "rev-vdW-DF2": 1.214, "rev-vdW-DF2 with spin–orbit coupling": 1.197, "optB86b-vdW": 1.233, "HSE06": 1.596}, "semiconductor's_valence_edge_over_the_polar_layer's_eV": {"r²SCAN+rVV10": -1.477, "rev-vdW-DF2 with spin–orbit coupling": -1.218, "optB86b-vdW": -1.256, "HSE06": -1.611, "methods_agree_on_the_sign": "yes"}, "semiconductor's_conduction_edge_over_the_polar_layer's_eV": {"rev-vdW-DF2": -1.128, "rev-vdW-DF2 with spin–orbit coupling": -1.11, "optB86b-vdW": -1.15, "methods_agree_on_the_sign": "yes"}}, "r²SCAN+rVV10_structure_with_the_dipole_towards_the_semiconductor": {"cell_A": [[3.0624, -1.7681, 0.0], [3.0624, 1.7681, 0.0], [0.0, 0.0, 27.0]], "fractional_positions": {"S": "0.3333 0.3333 0.2611; 0.6667 0.6667 0.3613; 0.3333 0.3333 0.4819", "Ga": "0.0000 0.0000 0.3037; 0.6667 0.6667 0.4423", "Te": "0.0000 0.0000 0.6074; 0.0000 0.0000 0.7406", "Mo": "0.3333 0.3333 0.6740"}}, "run_times": ["r²SCAN+rVV10 relaxation in VASP, 7 runs (3 to 8 atoms): 48 to 757 s each on 8 vCPUs (AMD EPYC, Intel Xeon).", "rev-vdW-DF2 relaxation in VASP, 17 runs (3 to 8 atoms): 74 to 323 s each on 8 vCPUs (AMD EPYC, Intel Xeon).", "r²SCAN+rVV10 single point and bands in VASP, 2 runs (8 atoms): 214 to 234 s each on 16 vCPUs (AMD EPYC, Intel Xeon).", "r²SCAN+rVV10 single points in VASP (3 atoms): 339 s on 8 vCPUs (Intel Xeon).", "rev-vdW-DF2 single point and bands in VASP, 2 runs (8 atoms): 143 to 174 s each on 16 vCPUs (AMD EPYC).", "rev-vdW-DF2 single point and bands with spin–orbit coupling in VASP, 3 runs (8 atoms): 332 to 510 s each on 32 vCPUs (AMD EPYC).", "rev-vdW-DF2 single points in VASP (3 atoms): 182 s on 8 vCPUs (AMD EPYC).", "optB86b-vdW relaxation in VASP, 5 runs (3 to 8 atoms): 81 to 224 s each on 8 vCPUs (AMD EPYC, Intel Xeon).", "optB86b-vdW single point and bands in VASP, 2 runs (8 atoms): 173 to 247 s each on 16 vCPUs (AMD EPYC).", "optB86b-vdW single points in VASP (3 atoms): 116 s on 8 vCPUs (AMD EPYC).", "r²SCAN+rVV10 single points with spin in VASP, 2 runs (8 atoms): 490 to 633 s each on 8 vCPUs (AMD EPYC, Intel Xeon).", "r²SCAN+rVV10 single points of the layers, together and alone, in VASP, 2 runs (8 atoms): 441 to 480 s each on 8 vCPUs (AMD EPYC, Intel Xeon).", "HSE06-D3(BJ) single point in VASP, 2 runs (8 atoms): 2,274 to 2,291 s each on 32 vCPUs (AMD EPYC)."]}